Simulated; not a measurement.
{"formula": "Rb3Ta2BS11", "space_group": "Cc", "property": "Bader charges", "method": {"name": "r²SCAN+rVV10, with Bader's analysis of the density", "program": "our DFT code", "known_error": "In our tests on over 100 crystals, our DFT code's and VASP's mean charges of an element differed by 0.01 e in the median, and by about 0.3 e at most, in perchlorates, where our DFT code's match a calculation with all the electrons."}, "notes": ["Sites are numbered by element in the order of the structure's list, and are given only where an element's atoms differ by 0.05 e or more.", "A Bader charge is not an oxidation state: in a salt it's usually smaller, and in an alloy it also counts how the atoms share the space.", "Our own script averages the atoms' charges, and gives any maximum of the density on a bond between two like atoms of a non-metal or metalloid to those atoms.", "The values leave out spin–orbit coupling.", "The remaining notes are on the crystal's structure and ground state.", "The gap in r²SCAN+rVV10 is typically 20 to 30% too narrow, by our tests."], "structure": {"cell": {"a": 14.204, "b": 12.931, "c": 9.592, "beta": 98.87}, "sites": [["Rb", "4a", 0, 0.0643, 0], ["Rb", "4a", 0.1261, 0.4068, 0.742], ["Rb", "4a", 0.2679, 0.0775, 0.6877], ["Ta", "4a", 0.1935, 0.2319, 0.2675], ["Ta", "4a", 0.3871, 0.2922, 0.094], ["B", "4a", 0.4773, 0.1825, 0.9072], ["S", "4a", 0.0355, 0.1615, 0.6832], ["S", "4a", 0.0943, 0.2972, 0.0574], ["S", "4a", 0.0971, 0.3575, 0.3924], ["S", "4a", 0.1311, 0.0861, 0.3322], ["S", "4a", 0.2064, 0.203, 0.0169], ["S", "4a", 0.2995, 0.4069, 0.2332], ["S", "4a", 0.299, 0.4506, 0.0252], ["S", "4a", 0.3216, 0.2619, 0.4692], ["S", "4a", 0.3652, 0.175, 0.3082], ["S", "4a", 0.4091, 0.2947, 0.8394], ["S", "4a", 0.4141, 0.1059, 0.0278]], "relaxed_in": "r²SCAN+rVV10", "starting_structure": "a guess, made by putting other elements into another crystal's structure, and relaxing or resizing it with learned potentials"}, "values": {"mean_charges_e": {"Rb": 0.84, "Ta": 2.1, "B": 1.72, "S": -0.77}, "charges_of_unlike_sites_e": {"S1": -0.95, "S2": -0.51, "S3": -1.18, "S4": -0.94, "S5": -0.57, "S6": -0.52, "S7": -0.51, "S8": -0.49, "S9": -0.52, "S10": -1.13, "S11": -1.13}, "mean_basin_volumes_Å3": {"Rb": 27.8, "Ta": 12.0, "B": 4.6, "S": 29.1}}, "ground_state": {"method": "r²SCAN+rVV10", "program": "our DFT code", "energy_above_hull_meV_per_atom": 1, "magnetic_order": "none"}, "run_times": {"this_property": ["Our DFT code, r²SCAN+rVV10 single point with Bader charges (34 atoms, 48 k-points): 58 s on 16 vCPUs (Intel Xeon)."]}}